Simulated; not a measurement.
{"material": "F-43m ZnSe(110) on Fm-3m PbSe(100)", "family": "junctions of semiconductors and insulators", "design": {"substrate": "PbSe", "film": "ZnSe", "fit": 1}, "method": "One abrupt interface between two stoichiometric slabs in vacuum, at 0 K, with the film strained to the substrate. Indices are on the axes of each space group's standard setting. Each crystal was relaxed beforehand in r²SCAN+rVV10 in VASP. The learned potential PET-MAD ranked its faces and endings, and with D3 chose the arrangement, and but for magnetic metals and some other magnets set the film's thinning and inner displacements and each slab's far face, which DFT holds as they are. r²SCAN+rVV10 in our DFT code (PAW, 480 eV, dipole correction) relaxed up to 6 Å on each side of the interface, and the same atoms of each slab alone, for up to three pairs of endings. The values are those of the pair with the highest work of separation less the cost of its two cuts, which is the potential's less what the bare slabs gain in DFT. Band edges are those of the unstrained bulk crystals in HSE06, plus any spin–orbit shift, lined up by the atoms' potentials in each slab's middle, and followed to the interface along any field there. The spin–orbit shifts of PbSe are HSE06's own, on that build. They're how far the whole zone's edges move, against the mean potential, when the coupling is turned on. The spin–orbit shifts of ZnSe are from r²SCAN in VASP.", "check_against_measurements": {"summary": "The valence offsets were compared with published measurements on 103 pairs, whatever face was measured, and the conduction offsets on 40, many of them derived from measured gaps. They were 0.91 and 0.93 eV off (root mean square). Half of the valence offsets were within 0.38 eV, but 19 missed by over 1 eV, and the worst by 3.9 eV. Sorted afterwards, those with a face that is said to be made neutral by a partly filled plane, or with a warning of a field, did no better than predicting no change, and those with a gap of over 6 eV were about 1.2 eV off. The work and the dipole are unchecked. About a fifth of the library was added after this comparison: most of its magnets, ordered alloys and semimetals, every crystal of over 24 atoms, and those with Pr, Nd or a noble gas.", "properties": {"valence offset": {"bar": "missed, with a mean error in a change of 0.92 eV, against a bar of 0.35 and 1.76 for predicting no change", "least_change_taken_as_resolved": "0.95 eV"}, "conduction offset": {"bar": "missed, with a mean error in a change of 0.70 eV, against a bar of 0.35 and 1.42 for predicting no change", "least_change_taken_as_resolved": "0.95 eV"}}}, "known_limit": "Our DFT code often warns that a k-mesh, which is shifted off Γ, lacks the crystal's symmetry. For 107 bulk crystals with that warning, the HSE06 gaps were within 0.1 eV of VASP's. Its effect on the slabs is untested.", "warnings": ["Nothing tests how far the two crystals would react in time, or whether this interface could be grown. Other faces, endings or oxygen contents can give very different values."], "caution": "Some of these results are doubtful; see the notes after them.", "substrate": {"formula": "PbSe", "space_group": "Fm-3m", "lattice_lengths_A": [6.145, 6.145, 6.145], "face": "(100)", "cells_in_the_ending": 1, "outer_planes_before_relaxing": "PbSe, PbSe at 3.1 Å", "on_the_relaxed_bare_face": "each element's outermost atom lies at a depth of 0.0 Å for Se and 0.1 Å for Pb", "hse06_gap_eV": 0.15, "r2scan_rvv10_gap_without_spin_orbit_coupling_eV": 0.57, "spin_orbit_coupling_included": true, "bare_ionisation_energy_eV": 4.52, "bare_electron_affinity_eV": 4.37}, "film": {"formula": "ZnSe", "space_group": "F-43m", "lattice_lengths_A": [5.645, 5.645, 5.645], "face": "(110)", "cells_in_the_ending": 1, "outer_planes_before_relaxing": "ZnSe, ZnSe at 2.0 Å", "on_the_relaxed_bare_face": "each element's outermost atom lies at a depth of 0.0 Å for Se and 0.7 Å for Zn", "note": "The lattice lengths are the unstrained crystal's, and the bare levels the strained film's.", "hse06_gap_eV": 2.34, "r2scan_rvv10_gap_without_spin_orbit_coupling_eV": 1.87, "spin_orbit_coupling_included": true, "bare_ionisation_energy_eV": 6.17, "bare_electron_affinity_eV": 3.83}, "fit": "5 cells of ZnSe(110) on 6 of PbSe(100), with [1-11] along [01-3], in 113.3 Å² and 196 atoms; the film is strained by +3.3% and −2.6% in the plane and −0.7% along its normal", "values": {"valence_offset_eV": -1.08, "conduction_offset_eV": 1.11, "work_of_separation_J_per_m2": 0.3, "shortest_distance_across_A": 2.5, "interface_dipole_eV": 0.57, "alignment": "straddling (type I), with the lower conduction edge in PbSe and the higher valence edge in PbSe"}, "standard_errors": {}, "definitions": {"valence_offset_eV": "The film's valence edge less the substrate's.", "conduction_offset_eV": "The film's conduction edge less the substrate's.", "work_of_separation_J_per_m2": "The energy to part the interface into two relaxed slabs, with the film still strained.", "shortest_distance_across_A": "The shortest distance between an atom of the substrate and one of the film.", "interface_dipole_eV": "How far joining raises the film's levels against the substrate's, from where a common vacuum level puts them."}, "search": ["the learned potential PET-MAD, with D3's dispersion, relaxed 32 placings, and has a work of separation of 0.34 J/m² for this one", "PbSe ends, before relaxing and in one cell of its face, in PbSe, PbSe at 3.1 Å", "ZnSe ends, before relaxing and in one cell of its face, in ZnSe, ZnSe at 2.0 Å"], "other_endings": [], "bonding": "shortest distance across 2.50 Å (Zn–Se, the film's atom first); contacts within 1.17 times their covalent radii and 0.7 Å of both atoms' shortest: Zn–Se 0.9 per nm² at 2.50 Å", "structure": {"cell_A": [[4.345, 8.69, 0.0], [-8.69, 8.69, 0.0], [0.0, 0.0, 56.0]], "symbols": "Pb Se Pb Se Pb Se Pb Se Pb Se Pb Se Pb Se Pb Se Pb Se Pb Se Pb Se Pb Se Pb Se Pb Se Pb Se Pb Se Pb Se Pb Se Pb Se Pb Se Pb Se Pb Se Pb Se Pb Se Pb Se Pb Se Pb Se Pb Se Pb Se Pb Se Pb Se Pb Se Pb Se Pb Se Pb Se Pb Se Pb Se Pb Se Pb Se Pb Se Pb Se Pb Se Pb Se Pb Se Pb Se Pb Se Pb Se Pb Se Zn Se Zn Se Zn Se Zn Se Zn Se Zn Se Zn Se Zn Se Zn Se Zn Se Zn Se Zn Se Zn Se Zn Se Zn Se Zn Se Zn Se Zn Se Zn Se Zn Se Zn Se Zn Se Zn Se Zn Se Zn Se Zn Se Zn Se Zn Se Zn Se Zn Se Zn Se Zn Se Zn Se Zn Se Zn Se Zn Se Zn Se Zn Se Zn Se Zn Se Zn Se Zn Se Zn Se Zn Se Zn Se Zn Se Zn Se Zn Se Zn Se Zn Se", "substrate_atoms": 96, "positions_from_the_learned_potential_A": [[-2.18, 6.52, 6.73], [-0.0, 13.03, 6.71], [-0.0, 13.04, 9.61], [-2.18, 6.51, 9.62], [-2.17, 6.52, 12.82], [-4.35, 4.35, 12.82], [-4.35, 4.35, 15.89], [-2.17, 6.52, 15.89], [-2.17, 6.52, 18.96], [-4.35, 4.35, 18.96], [-4.35, 4.35, 22.04], [-2.17, 6.52, 22.04], [-2.15, 6.5, 25.19], [-0.06, 13.04, 25.17], [-4.39, 4.4, 28.14], [-2.17, 6.44, 27.99], [-2.18, 10.86, 6.73], [-4.35, 8.68, 6.71], [-4.35, 8.69, 9.61], [-2.18, 10.86, 9.62], [-2.17, 10.86, 12.82], [-4.35, 8.69, 12.82], [-4.35, 8.69, 15.89], [-2.17, 10.86, 15.89], [-2.17, 10.86, 18.96], [-4.35, 8.69, 18.96], [-4.35, 8.69, 22.04], [-2.17, 10.86, 22.04], [-2.17, 10.88, 25.08], [-4.3, 8.7, 25.28], [-4.28, 8.58, 28.19], [-2.08, 10.85, 28.81], [-2.18, 15.21, 6.73], [-4.35, 13.03, 6.71], [-4.35, 13.04, 9.61], [-2.18, 15.2, 9.62], [-6.52, 6.52, 12.82], [-4.35, 13.04, 12.82], [-4.35, 13.04, 15.89], [-6.52, 6.52, 15.89], [-6.52, 6.52, 18.96], [-4.35, 13.04, 18.96], [-4.35, 13.04, 22.04], [-6.52, 6.52, 22.04], [-2.21, 15.24, 25.23], [-4.34, 13.04, 25.13], [-4.41, 13.03, 28.22], [-6.58, 6.61, 28.07], [-6.52, 10.86, 6.73], [-4.35, 17.37, 6.71], [4.34, 8.69, 9.61], [-6.52, 10.86, 9.62], [-6.52, 10.86, 12.82], [0.0, 0.0, 12.82], [0.0, 0.0, 15.89], [-6.52, 10.86, 15.89], [-6.52, 10.86, 18.96], [0.0, 0.0, 18.96], [0.0, 0.0, 22.04], [-6.52, 10.86, 22.04], [-6.48, 10.87, 25.2], [4.31, 8.72, 25.22], [0.01, 0.04, 28.12], [-6.46, 10.82, 28.05], [2.17, 6.52, 6.73], [-0.0, 4.34, 6.71], [-0.0, 4.34, 9.61], [2.17, 6.51, 9.62], [2.17, 6.52, 12.82], [0.0, 4.35, 12.82], [0.0, 4.35, 15.89], [2.17, 6.52, 15.89], [2.17, 6.52, 18.96], [0.0, 4.35, 18.96], [0.0, 4.35, 22.04], [2.17, 6.52, 22.04], [2.16, 6.52, 25.28], [0.02, 4.32, 25.26], [0.03, 4.28, 28.17], [2.2, 6.46, 28.2], [2.17, 10.86, 6.73], [-0.0, 8.68, 6.71], [-0.0, 8.69, 9.61], [2.17, 10.86, 9.62], [-2.17, 2.17, 12.82], [0.0, 8.69, 12.82], [0.0, 8.69, 15.89], [-2.17, 2.17, 15.89], [-2.17, 2.17, 18.96], [0.0, 8.69, 18.96], [0.0, 8.69, 22.04], [-2.17, 2.17, 22.04], [2.13, 10.88, 25.24], [-0.03, 8.71, 25.24], [0.04, 8.76, 28.3], [2.1, 10.92, 28.11], [-0.21, 3.46, 48.64], [-2.47, 3.64, 49.29], [-5.66, 10.03, 47.25], [0.62, 1.79, 47.14], [-0.02, 3.1, 45.16], [1.05, 5.29, 45.2], [-5.67, 10.04, 43.2], [0.63, 1.8, 43.2], [-0.02, 3.09, 41.22], [1.06, 5.28, 41.22], [-5.67, 10.04, 39.24], [0.63, 1.8, 39.24], [-0.02, 3.09, 37.26], [1.06, 5.28, 37.26], [-5.66, 10.02, 35.29], [0.63, 1.79, 35.29], [-0.03, 3.06, 33.31], [1.08, 5.23, 33.37], [-5.87, 10.4, 31.74], [0.51, 1.92, 31.22], [-2.82, 8.67, 48.64], [-5.08, 8.85, 49.29], [0.42, 6.55, 47.25], [-1.98, 7.01, 47.14], [-2.63, 8.31, 45.16], [-1.56, 10.51, 45.2], [0.42, 6.56, 43.2], [-1.98, 7.01, 43.2], [-2.62, 8.3, 41.22], [-1.55, 10.49, 41.22], [0.42, 6.56, 39.24], [-1.98, 7.01, 39.24], [-2.62, 8.3, 37.26], [-1.55, 10.49, 37.26], [0.41, 6.58, 35.33], [-1.99, 7.03, 35.28], [-2.61, 8.34, 33.3], [-1.59, 10.53, 33.21], [0.24, 6.87, 31.89], [-2.02, 7.12, 31.29], [-5.42, 13.88, 48.64], [1.01, 5.37, 49.29], [-2.19, 11.77, 47.25], [-4.59, 12.22, 47.14], [-5.24, 13.53, 45.16], [-4.16, 15.72, 45.2], [-2.19, 11.78, 43.2], [-4.59, 12.23, 43.2], [-5.23, 13.52, 41.22], [-4.15, 15.7, 41.22], [-2.19, 11.78, 39.24], [-4.59, 12.23, 39.24], [-5.23, 13.52, 37.26], [-4.15, 15.7, 37.26], [-2.18, 11.77, 35.26], [-4.59, 12.22, 35.27], [-5.19, 13.51, 33.28], [-4.13, 15.7, 33.31], [-2.22, 11.76, 31.16], [-4.62, 12.33, 31.25], [0.66, 10.41, 48.64], [-1.6, 10.59, 49.29], [3.9, 8.29, 47.25], [1.49, 8.75, 47.14], [0.85, 10.05, 45.16], [-2.42, 3.55, 45.2], [3.89, 8.3, 43.2], [1.5, 8.75, 43.2], [0.85, 10.04, 41.22], [-2.42, 3.54, 41.22], [3.89, 8.3, 39.24], [1.5, 8.75, 39.24], [0.85, 10.04, 37.26], [-2.42, 3.54, 37.26], [3.89, 8.3, 35.31], [1.49, 8.76, 35.25], [0.78, 10.05, 33.27], [-2.41, 3.51, 33.36], [3.71, 8.64, 31.83], [1.43, 8.81, 31.25], [-6.29, 6.93, 48.64], [-4.21, 15.8, 49.29], [-3.05, 4.81, 47.25], [-1.11, 13.96, 47.14], [-6.11, 6.57, 45.16], [-5.03, 8.77, 45.2], [-3.06, 4.83, 43.2], [-1.11, 13.97, 43.2], [-6.1, 6.56, 41.22], [-5.02, 8.75, 41.22], [-3.06, 4.83, 39.24], [-1.11, 13.97, 39.24], [-6.1, 6.56, 37.26], [-5.02, 8.75, 37.26], [-3.08, 4.84, 35.32], [-1.13, 13.98, 35.25], [-6.07, 6.51, 33.2], [-5.04, 8.75, 33.27], [-3.2, 5.16, 31.86], [-1.1, 13.95, 31.2]], "relaxed_positions_A": [[-2.18, 6.52, 6.73], [-0.0, 13.03, 6.71], [-0.0, 13.04, 9.61], [-2.18, 6.51, 9.62], [-2.17, 6.52, 12.82], [-4.35, 4.35, 12.82], [-4.35, 4.35, 15.89], [-2.17, 6.52, 15.89], [-2.17, 6.52, 18.96], [-4.35, 4.35, 18.96], [-4.35, 4.35, 22.04], [-2.17, 6.52, 22.04], [-2.15, 6.5, 25.17], [-0.06, 13.04, 25.16], [-4.36, 4.41, 28.11], [-2.15, 6.45, 28.01], [-2.18, 10.86, 6.73], [-4.35, 8.68, 6.71], [-4.35, 8.69, 9.61], [-2.18, 10.86, 9.62], [-2.17, 10.86, 12.82], [-4.35, 8.69, 12.82], [-4.35, 8.69, 15.89], [-2.17, 10.86, 15.89], [-2.17, 10.86, 18.96], [-4.35, 8.69, 18.96], [-4.35, 8.69, 22.04], [-2.17, 10.86, 22.04], [-2.18, 10.88, 25.05], [-4.3, 8.69, 25.25], [-4.32, 8.58, 28.17], [-2.11, 10.88, 28.77], [-2.18, 15.21, 6.73], [-4.35, 13.03, 6.71], [-4.35, 13.04, 9.61], [-2.18, 15.2, 9.62], [-6.52, 6.52, 12.82], [-4.35, 13.04, 12.82], [-4.35, 13.04, 15.89], [-6.52, 6.52, 15.89], [-6.52, 6.52, 18.96], [-4.35, 13.04, 18.96], [-4.35, 13.04, 22.04], [-6.52, 6.52, 22.04], [-2.21, 15.23, 25.19], [-4.33, 13.03, 25.15], [-4.4, 13.04, 28.17], [-6.57, 6.6, 28.09], [-6.52, 10.86, 6.73], [-4.35, 17.37, 6.71], [4.34, 8.69, 9.61], [-6.52, 10.86, 9.62], [-6.52, 10.86, 12.82], [0.0, 0.0, 12.82], [0.0, 0.0, 15.89], [-6.52, 10.86, 15.89], [-6.52, 10.86, 18.96], [0.0, 0.0, 18.96], [0.0, 0.0, 22.04], [-6.52, 10.86, 22.04], [-6.49, 10.86, 25.19], [4.31, 8.72, 25.2], [-0.0, 0.04, 28.1], [-6.45, 10.83, 28.08], [2.17, 6.52, 6.73], [-0.0, 4.34, 6.71], [-0.0, 4.34, 9.61], [2.17, 6.51, 9.62], [2.17, 6.52, 12.82], [0.0, 4.35, 12.82], [0.0, 4.35, 15.89], [2.17, 6.52, 15.89], [2.17, 6.52, 18.96], [0.0, 4.35, 18.96], [0.0, 4.35, 22.04], [2.17, 6.52, 22.04], [2.16, 6.52, 25.25], [0.03, 4.32, 25.23], [0.02, 4.28, 28.14], [2.18, 6.49, 28.22], [2.17, 10.86, 6.73], [-0.0, 8.68, 6.71], [-0.0, 8.69, 9.61], [2.17, 10.86, 9.62], [-2.17, 2.17, 12.82], [0.0, 8.69, 12.82], [0.0, 8.69, 15.89], [-2.17, 2.17, 15.89], [-2.17, 2.17, 18.96], [0.0, 8.69, 18.96], [0.0, 8.69, 22.04], [-2.17, 2.17, 22.04], [2.14, 10.88, 25.22], [-0.02, 8.71, 25.24], [0.04, 8.72, 28.24], [2.12, 10.91, 28.14], [-0.21, 3.45, 48.64], [-2.47, 3.63, 49.29], [-5.66, 10.02, 47.25], [0.62, 1.79, 47.15], [-0.02, 3.09, 45.16], [1.05, 5.28, 45.21], [-5.67, 10.03, 43.21], [0.63, 1.79, 43.21], [-0.02, 3.08, 41.23], [1.06, 5.27, 41.23], [-5.67, 10.03, 39.25], [0.63, 1.79, 39.25], [-0.02, 3.08, 37.26], [1.06, 5.27, 37.26], [-5.66, 10.01, 35.28], [0.63, 1.79, 35.29], [-0.03, 3.05, 33.29], [1.09, 5.23, 33.37], [-5.87, 10.4, 31.73], [0.51, 1.91, 31.22], [-2.82, 8.66, 48.64], [-5.08, 8.84, 49.29], [0.42, 6.54, 47.25], [-1.98, 7.0, 47.15], [-2.63, 8.3, 45.16], [-1.56, 10.5, 45.21], [0.42, 6.56, 43.21], [-1.98, 7.01, 43.21], [-2.62, 8.29, 41.23], [-1.55, 10.48, 41.23], [0.42, 6.56, 39.25], [-1.98, 7.01, 39.25], [-2.62, 8.29, 37.26], [-1.55, 10.48, 37.26], [0.4, 6.57, 35.32], [-1.99, 7.03, 35.29], [-2.6, 8.34, 33.29], [-1.59, 10.54, 33.21], [0.25, 6.87, 31.89], [-2.01, 7.12, 31.29], [-5.42, 13.88, 48.64], [1.0, 5.37, 49.29], [-2.19, 11.76, 47.25], [-4.59, 12.21, 47.15], [-5.24, 13.52, 45.16], [-4.16, 15.71, 45.21], [-2.19, 11.77, 43.21], [-4.59, 12.22, 43.21], [-5.23, 13.51, 41.23], [-4.15, 15.7, 41.23], [-2.19, 11.77, 39.25], [-4.59, 12.22, 39.25], [-5.23, 13.51, 37.26], [-4.15, 15.7, 37.26], [-2.18, 11.77, 35.25], [-4.59, 12.22, 35.29], [-5.19, 13.5, 33.27], [-4.12, 15.69, 33.33], [-2.22, 11.75, 31.11], [-4.62, 12.33, 31.25], [0.66, 10.4, 48.64], [-1.6, 10.58, 49.29], [3.9, 8.28, 47.25], [1.49, 8.74, 47.15], [0.85, 10.04, 45.16], [-2.43, 3.55, 45.21], [3.89, 8.29, 43.21], [1.49, 8.74, 43.21], [0.85, 10.03, 41.23], [-2.42, 3.53, 41.23], [3.89, 8.29, 39.25], [1.49, 8.74, 39.25], [0.85, 10.03, 37.26], [-2.42, 3.53, 37.26], [3.88, 8.3, 35.31], [1.48, 8.76, 35.27], [0.77, 10.04, 33.25], [-2.41, 3.5, 33.37], [3.7, 8.64, 31.85], [1.42, 8.82, 31.25], [-6.29, 6.92, 48.64], [-4.21, 15.79, 49.29], [-3.06, 4.8, 47.25], [-1.11, 13.95, 47.15], [-6.11, 6.57, 45.16], [-5.03, 8.76, 45.21], [-3.06, 4.82, 43.21], [-1.11, 13.96, 43.21], [-6.1, 6.56, 41.23], [-5.02, 8.74, 41.23], [-3.06, 4.82, 39.25], [-1.11, 13.96, 39.25], [-6.1, 6.56, 37.26], [-5.02, 8.74, 37.26], [-3.08, 4.84, 35.32], [-1.13, 13.98, 35.27], [-6.07, 6.49, 33.19], [-5.04, 8.73, 33.27], [-3.2, 5.16, 31.86], [-1.1, 13.95, 31.2]], "largest_force_eV_per_A": 0.059}, "notes_on_the_results": {"warnings": ["Spin–orbit coupling may close or invert PbSe's gap, so its edges may be out by a few tenths of an eV.", "The comparison with measurements had no search of the whole zone, and took every spin–orbit shift from r²SCAN, so it doesn't test how the edges of PbSe are found here."]}, "run_times": ["structure search with the learned potential PET-MAD and D3 (196 atoms): 196 s on 16 vCPUs (Intel Xeon).", "r²SCAN+rVV10 potentials and edges of a bulk crystal in our DFT code, 2 runs (2 atoms): 4 to 5 s each on 16 vCPUs (AMD EPYC, Intel Xeon).", "HSE06 band edges of a bulk crystal in our DFT code, 2 runs (2 atoms): 6 s each on 16 vCPUs (AMD EPYC).", "r²SCAN+rVV10 relaxation of a slab in our DFT code, 3 runs (96 to 196 atoms): 51 to 930 s each on 16 vCPUs (AMD EPYC, Intel Xeon).", "r²SCAN+rVV10 single point of a slab in our DFT code, 3 runs (96 to 196 atoms): 62 to 285 s each on 16 vCPUs (AMD EPYC, Intel Xeon).", "HSE06 band edges of PbSe, at listed points and over the zone, in our DFT code (2 atoms): 9 s on 16 vCPUs (Intel Xeon).", "HSE06 band edges of PbSe over the zone, without and with spin–orbit coupling, each started from r²SCAN, in our DFT code (2 atoms): 41 s on 16 vCPUs (Intel Xeon).", "HSE06 band edges of ZnSe, at listed points and over the zone, in our DFT code (2 atoms): 10 s on 16 vCPUs (Intel Xeon)."]}